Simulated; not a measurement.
{"formula": "ZrNi6Sn", "space_group": "P4/mmm", "property": "plasma frequency and Fermi velocity", "method": {"name": "r²SCAN", "program": "The DFT code and BoltzTraP2 26.3.1", "known_error": "In our tests on 28 metals, its plasma frequencies missed the measured ones by 13% in the median and were mostly too high, most of all in the magnets Fe and FeSn, at 1.7 and 2.6 times the measured."}, "notes": ["BoltzTraP2 interpolated the bands from 195 irreducible k-points. The sums over the Fermi surface are at 300 K, without spin–orbit coupling. The plasma frequency is Drude's, unscreened. All electrons are taken to have one mean free path λ, which isn't calculated. Correlations that make electrons heavier are left out."], "values": {"plasma_frequency_eV": 2.69, "rms_fermi_velocity_1e5_m_per_s": 3.85, "resistivity_times_mean_free_path_1e-16_ohm_m2": 28.2, "lowest_plasma_frequency_eV": 2.63, "highest_plasma_frequency_eV": 2.72, "resistivity_times_mean_free_path_along_best_axis_1e-16_ohm_m2": 26.8, "resistivity_times_mean_free_path_along_worst_axis_1e-16_ohm_m2": 31.8}, "structure": {"cell": {"a": 3.714, "c": 7.35}, "sites": [["Zr", "1a", 0, 0, 0], ["Ni", "1c", 0.5, 0.5, 0], ["Ni", "1d", 0.5, 0.5, 0.5], ["Ni", "4i", 0, 0.5, 0.2514], ["Sn", "1b", 0, 0, 0.5]], "relaxed_in": "r²SCAN", "starting_structure": "a guess, made by putting other elements into a known structure and scaling its cell"}, "ground_state": {"method": "r²SCAN", "program": "dft", "energy_above_hull_meV_per_atom": 18, "magnetic_order": "none"}, "notes_on_the_results": {"notes": ["The plasma frequency is 2.72 eV in the ab plane and 2.63 along c, with a root mean square of 2.69. On their own k-mesh, these sums have 0.24 states per eV and atom at the Fermi level.", "The resistivity times λ is 26.8 × 10⁻¹⁶ Ω m² in the ab plane and 31.8 along c, with a harmonic mean of 28.2."]}, "run_times": {"this_property": ["r²SCAN single point with band energies, 2 runs (8 atoms, 432 k-points): 14 s (bands at 90 k-points) and 20 s (bands at 195 k-points) on 4 vCPUs (Intel Xeon).", "r²SCAN single point with band energies (8 atoms, 432 k-points, bands at 320 k-points): 10 s on 16 vCPUs (AMD EPYC).", "BoltzTraP2, band interpolation and Boltzmann transport, 2 runs (8 atoms, 7 bands): 3 s (90 irreducible k-points) and 3 s (195 irreducible k-points) on 4 vCPUs (Intel Xeon).", "Together these used 5.3 vCPU-minutes."]}}